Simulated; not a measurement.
{"material": "F-43m InSb(100) on Pm-3m BaSnO₃(100)", "family": "junctions of semiconductors and insulators", "design": {"substrate": "BaSnO3", "film": "InSb", "fit": 1}, "method": "One abrupt interface between two stoichiometric slabs in vacuum, at 0 K, with the film strained to the substrate. Indices are on the axes of each space group's standard setting. Each crystal was relaxed beforehand in r²SCAN+rVV10 in VASP. The learned potential PET-MAD ranked its faces and endings, and with D3 chose the arrangement, and but for magnetic metals and some other magnets set the film's thinning and inner displacements and each slab's far face, which DFT holds as they are. r²SCAN+rVV10 in our DFT code (PAW, 480 eV, dipole correction) relaxed up to 6 Å on each side of the interface, and the same atoms of each slab alone, for up to three pairs of endings. The values are those of the pair with the highest work of separation less the cost of its two cuts, which is the potential's less what the bare slabs gain in DFT. Band edges are those of the unstrained bulk crystals in HSE06, plus any spin–orbit shift from r²SCAN in VASP, lined up by the atoms' potentials in each slab's middle, and followed to the interface along any field there.", "check_against_measurements": {"summary": "The valence offsets were compared with published measurements on 103 pairs, whatever face was measured, and the conduction offsets on 40, many of them derived from measured gaps. They were 0.91 and 0.93 eV off (root mean square). Half of the valence offsets were within 0.38 eV, but 19 missed by over 1 eV, and the worst by 3.9 eV. Sorted afterwards, those with a face that is said to be made neutral by a partly filled plane, or with a warning of a field, did no better than predicting no change, and those with a gap of over 6 eV were about 1.2 eV off. The work and the dipole are unchecked. About a fifth of the library was added after this comparison: most of its magnets, ordered alloys and semimetals, every crystal of over 24 atoms, and those with Pr, Nd or a noble gas.", "properties": {"valence offset": {"bar": "missed, with a mean error in a change of 0.92 eV, against a bar of 0.35 and 1.76 for predicting no change", "least_change_taken_as_resolved": "0.95 eV"}, "conduction offset": {"bar": "missed, with a mean error in a change of 0.70 eV, against a bar of 0.35 and 1.42 for predicting no change", "least_change_taken_as_resolved": "0.95 eV"}}}, "known_limit": "Our DFT code often warns that a k-mesh, which is shifted off Γ, lacks the crystal's symmetry. For 107 bulk crystals with that warning, the HSE06 gaps were within 0.1 eV of VASP's. Its effect on the slabs is untested.", "warnings": ["Nothing tests how far the two crystals would react in time, or whether this interface could be grown. Other faces, endings or oxygen contents can give very different values."], "caution": "Some of these results are doubtful; see the notes after them.", "substrate": {"formula": "BaSnO3", "space_group": "Pm-3m", "lattice_lengths_A": [4.123, 4.123, 4.123], "face": "(100)", "cells_in_the_ending": 1, "outer_planes_before_relaxing": "SnO₂, BaO at 2.1 Å", "on_the_relaxed_bare_face": "each element's outermost atom lies at a depth of 0.0 Å for O, 0.0 Å for Sn and 2.0 Å for Ba", "hse06_gap_eV": 2.58, "r2scan_rvv10_gap_without_spin_orbit_coupling_eV": 1.63, "spin_orbit_coupling_included": true, "bare_ionisation_energy_eV": 6.91, "bare_electron_affinity_eV": 4.33}, "film": {"formula": "InSb", "space_group": "F-43m", "lattice_lengths_A": [6.528, 6.528, 6.528], "face": "(100)", "cells_in_the_ending": 2, "outer_planes_before_relaxing": "In, Sb₂ at 1.6 Å", "on_the_relaxed_bare_face": "each element's outermost atom lies at a depth of 0.0 Å for In and 0.1 Å for Sb", "note": "The lattice lengths are the unstrained crystal's, and the bare levels the strained film's.", "hse06_gap_eV": 0.09, "r2scan_rvv10_gap_without_spin_orbit_coupling_eV": 0.09, "spin_orbit_coupling_included": true, "bare_ionisation_energy_eV": 4.42, "bare_electron_affinity_eV": 4.34}, "fit": "4 cells of InSb(100) on 5 of BaSnO₃(100), with [01-1] along [012], in 85.0 Å² and 181 atoms; the film is strained by −0.1% and −0.1% in the plane and +0.2% along its normal", "values": {"valence_offset_eV": 2.83, "conduction_offset_eV": 0.33, "work_of_separation_J_per_m2": 1.05, "shortest_distance_across_A": 2.16, "interface_dipole_eV": 0.34, "alignment": "a broken gap (type III), with the lower conduction edge in BaSnO₃ and the higher valence edge in InSb"}, "standard_errors": {"valence_offset_eV": 0.2, "conduction_offset_eV": 0.2, "interface_dipole_eV": 0.2}, "definitions": {"valence_offset_eV": "The film's valence edge less the substrate's.", "conduction_offset_eV": "The film's conduction edge less the substrate's.", "work_of_separation_J_per_m2": "The energy to part the interface into two relaxed slabs, with the film still strained.", "shortest_distance_across_A": "The shortest distance between an atom of the substrate and one of the film.", "interface_dipole_eV": "How far joining raises the film's levels against the substrate's, from where a common vacuum level puts them.", "standard_errors": "Rough allowances for tied endings, a field in a slab, charge in r²SCAN's bands or a semimetal's gap on the k-mesh. They aren't statistical, and leave out the method's own error."}, "search": ["the learned potential PET-MAD, with D3's dispersion, relaxed 32 placings of 4 pairs of endings, and has a work of separation of 1.11 J/m² for this one", "BaSnO₃ ends, before relaxing and in one cell of its face, in SnO₂, BaO at 2.1 Å", "InSb(100) is made neutral by a partly filled outer plane, and ends, before relaxing and in 2 cells of its face, in In, Sb₂ at 1.6 Å"], "other_endings": ["in the same DFT with InSb ending in Sb, In₂ at 1.6 Å, which ranks 0.15 J/m² behind: valence offset +2.48 eV, conduction offset −0.02 eV, dipole −0.08 eV and work of separation 1.13 J/m², with a bare ionisation energy of 4.36 eV for InSb and In–O nearest across (its joined cell's furthest atom, of In, moved 2.76 Å; less sure, for a rearranged joined cell, a rearranged bare slab and the start of a reaction or of mixing)", "in the same DFT with BaSnO₃ ending in BaO, SnO₂ at 2.1 Å and InSb ending in Sb, In₂ at 1.6 Å, which ranks 0.72 J/m² behind: valence offset +3.25 eV, conduction offset +0.75 eV, dipole +2.68 eV and work of separation 0.57 J/m², with a bare ionisation energy of 4.93 eV for BaSnO₃, a bare ionisation energy of 4.36 eV for InSb and Sb–O nearest across (its joined cell's furthest atom, of Sb, moved 3.18 Å; less sure, for a field in a slab, charge in r²SCAN's own bands, a rearranged joined cell and a rearranged bare slab)"], "bonding": "shortest distance across 2.16 Å (In–O, the film's atom first); contacts within 1.17 times their covalent radii and 0.7 Å of both atoms' shortest: In–O 5.9 per nm² at 2.16–2.27 Å, Sb–Sn 3.5 per nm² at 2.86–3.08 Å", "structure": {"cell_A": [[4.123, 8.247, 0.0], [-8.247, 4.123, 0.0], [0.0, 0.0, 56.0]], "symbols": "Ba O Sn O O Ba O Sn O O Ba O Sn O O Ba O Sn O O Ba O Sn O O Ba O Sn O O Ba O Sn O O Ba O Sn O O Ba O Sn O O Ba O Sn O O Ba O Sn O O Ba O Sn O O Ba O Sn O O Ba O Sn O O Ba O Sn O O Ba O Sn O O Ba O Sn O O Ba O Sn O O Ba O Sn O O Ba O Sn O O Ba O Sn O O Ba O Sn O O Ba O Sn O O Ba O Sn O O Ba O Sn O O In Sb Sb In In Sb Sb In In Sb Sb In In Sb Sb In In Sb Sb In In Sb Sb In In Sb Sb In In Sb Sb In In Sb Sb In In Sb Sb In In Sb Sb In In Sb Sb In In Sb Sb In In Sb Sb In", "substrate_atoms": 125, "positions_from_the_learned_potential_A": [[-4.12, 4.12, 7.59], [-2.06, 6.18, 7.47], [-2.06, 6.18, 9.51], [-4.12, 6.18, 9.53], [-2.06, 4.12, 9.53], [-4.13, 4.12, 11.61], [-2.06, 6.19, 11.58], [-2.06, 6.18, 13.64], [-4.12, 6.18, 13.64], [-2.06, 4.12, 13.64], [-4.12, 4.12, 15.7], [-2.06, 6.18, 15.7], [-2.06, 6.18, 17.76], [-4.12, 6.18, 17.76], [-2.06, 4.12, 17.76], [-4.12, 4.12, 19.83], [-2.06, 6.18, 19.83], [-2.06, 6.2, 21.89], [-4.12, 6.2, 21.89], [-2.06, 4.13, 21.97], [-4.11, 4.13, 23.91], [-2.19, 6.31, 24.03], [-1.93, 6.12, 26.06], [-4.17, 6.32, 26.38], [-2.07, 4.14, 25.77], [-4.12, 8.25, 7.59], [-2.06, 10.31, 7.47], [-2.06, 10.31, 9.51], [-4.12, 10.31, 9.53], [-2.06, 8.24, 9.53], [-4.13, 8.24, 11.61], [-2.06, 10.31, 11.58], [-2.06, 10.31, 13.64], [-4.12, 10.31, 13.64], [-2.06, 8.25, 13.64], [-4.12, 8.25, 15.7], [-2.06, 10.31, 15.7], [-2.06, 10.31, 17.76], [-4.12, 10.31, 17.76], [-2.06, 8.25, 17.76], [-4.12, 8.25, 19.83], [-2.06, 10.31, 19.83], [-2.07, 10.31, 21.86], [-4.13, 10.3, 21.85], [-2.02, 8.25, 21.89], [-4.12, 8.25, 23.87], [-2.21, 10.26, 23.93], [-2.05, 10.34, 25.93], [-4.08, 10.46, 26.35], [-2.33, 8.33, 26.24], [-4.12, 12.37, 7.59], [-6.19, 6.18, 7.47], [-6.19, 6.18, 9.51], [0.0, 2.06, 9.53], [-6.18, 4.12, 9.53], [4.12, 8.24, 11.61], [-6.19, 6.19, 11.58], [-6.18, 6.18, 13.64], [-0.0, 2.06, 13.64], [-6.18, 4.12, 13.64], [0.0, 0.0, 15.7], [-6.18, 6.18, 15.7], [-6.18, 6.18, 17.76], [-0.0, 2.06, 17.76], [-6.18, 4.12, 17.76], [0.0, 0.0, 19.83], [-6.18, 6.18, 19.83], [-6.18, 6.18, 21.85], [-0.0, 2.06, 21.92], [-6.19, 4.12, 21.9], [-0.02, 0.02, 23.86], [-6.14, 6.14, 23.93], [-6.16, 6.21, 25.93], [0.07, 1.93, 26.23], [-6.27, 4.14, 25.94], [0.0, 4.12, 7.59], [2.06, 6.18, 7.47], [2.06, 6.18, 9.51], [0.0, 6.18, 9.53], [-6.18, 8.24, 9.53], [-0.0, 4.12, 11.61], [2.06, 6.19, 11.58], [2.06, 6.18, 13.64], [0.0, 6.18, 13.64], [2.06, 4.12, 13.64], [-0.0, 4.12, 15.7], [2.06, 6.18, 15.7], [2.06, 6.18, 17.76], [0.0, 6.18, 17.76], [2.06, 4.12, 17.76], [-0.0, 4.12, 19.83], [2.06, 6.18, 19.83], [2.07, 6.18, 21.88], [0.0, 6.16, 21.97], [-6.18, 8.24, 21.93], [-0.01, 4.1, 23.93], [2.23, 6.27, 23.99], [2.02, 6.12, 26.03], [0.06, 6.26, 25.7], [-6.14, 8.22, 25.78], [0.0, 8.25, 7.59], [-2.06, 2.06, 7.47], [-2.06, 2.06, 9.51], [0.0, 10.31, 9.53], [2.06, 8.24, 9.53], [-0.0, 8.24, 11.61], [-2.06, 2.06, 11.58], [-2.06, 2.06, 13.64], [-4.12, 2.06, 13.64], [2.06, 8.25, 13.64], [-0.0, 8.25, 15.7], [-2.06, 2.06, 15.7], [-2.06, 2.06, 17.76], [-4.12, 2.06, 17.76], [2.06, 8.25, 17.76], [-0.0, 8.25, 19.83], [-2.06, 2.06, 19.83], [-2.06, 2.06, 21.9], [-4.12, 2.1, 21.96], [2.04, 8.25, 21.9], [0.02, 8.25, 23.9], [-1.99, 1.96, 24.05], [-2.2, 2.16, 26.12], [-0.08, 10.25, 25.77], [2.25, 8.2, 26.27], [-6.32, 6.49, 48.5], [-3.06, 2.71, 48.53], [-7.53, 4.09, 48.53], [-5.3, 3.39, 46.83], [-1.18, 1.33, 46.83], [1.9, 7.52, 45.17], [-0.13, 3.38, 45.17], [-6.33, 6.48, 43.55], [-2.21, 4.42, 43.55], [-3.24, 2.36, 41.91], [-7.36, 4.42, 41.91], [-5.3, 3.39, 40.28], [-1.18, 1.32, 40.28], [1.92, 7.51, 38.64], [-0.15, 3.39, 38.64], [-0.15, 8.54, 37.01], [-2.21, 4.42, 37.01], [-3.24, 2.36, 35.37], [-7.36, 4.42, 35.37], [-5.3, 3.39, 33.74], [-1.18, 1.32, 33.74], [1.78, 7.58, 32.14], [-0.23, 3.43, 32.15], [-0.16, 8.6, 30.19], [-4.29, 10.7, 30.69], [-2.26, 1.9, 28.98], [-6.41, 3.95, 29.32], [-0.08, 0.1, 27.41], [-0.14, 8.55, 48.5], [-5.12, 8.9, 48.53], [-1.35, 6.15, 48.53], [0.88, 5.45, 46.83], [-3.24, 7.51, 46.83], [-4.28, 5.45, 45.17], [-2.19, 9.57, 45.17], [-0.15, 8.54, 43.55], [-4.27, 10.6, 43.55], [-5.3, 8.54, 41.91], [-1.18, 6.48, 41.91], [0.88, 5.45, 40.28], [-3.24, 7.51, 40.28], [-4.27, 5.45, 38.64], [-2.21, 9.57, 38.64], [-6.33, 6.48, 37.01], [-4.27, 10.6, 37.01], [-5.3, 8.54, 35.37], [-1.18, 6.48, 35.37], [0.88, 5.45, 33.74], [-3.24, 7.51, 33.74], [-4.37, 5.51, 32.11], [-2.14, 9.51, 32.11], [-6.5, 6.59, 30.39], [-2.4, 4.3, 30.47], [2.28, 5.02, 28.96], [-1.61, 6.49, 28.9], [-3.79, 7.93, 27.82]], "relaxed_positions_A": [[-4.12, 4.12, 7.59], [-2.06, 6.18, 7.47], [-2.06, 6.18, 9.51], [-4.12, 6.18, 9.53], [-2.06, 4.12, 9.53], [-4.13, 4.12, 11.61], [-2.06, 6.19, 11.58], [-2.06, 6.18, 13.64], [-4.12, 6.18, 13.64], [-2.06, 4.12, 13.64], [-4.12, 4.12, 15.7], [-2.06, 6.18, 15.7], [-2.06, 6.18, 17.76], [-4.12, 6.18, 17.76], [-2.06, 4.12, 17.76], [-4.12, 4.12, 19.83], [-2.06, 6.18, 19.83], [-2.06, 6.2, 21.9], [-4.12, 6.2, 21.85], [-2.06, 4.13, 21.93], [-4.11, 4.13, 23.91], [-2.2, 6.32, 24.0], [-1.93, 6.12, 26.05], [-4.16, 6.33, 26.35], [-2.08, 4.14, 25.73], [-4.12, 8.25, 7.59], [-2.06, 10.31, 7.47], [-2.06, 10.31, 9.51], [-4.12, 10.31, 9.53], [-2.06, 8.24, 9.53], [-4.13, 8.24, 11.61], [-2.06, 10.31, 11.58], [-2.06, 10.31, 13.64], [-4.12, 10.31, 13.64], [-2.06, 8.25, 13.64], [-4.12, 8.25, 15.7], [-2.06, 10.31, 15.7], [-2.06, 10.31, 17.76], [-4.12, 10.31, 17.76], [-2.06, 8.25, 17.76], [-4.12, 8.25, 19.83], [-2.06, 10.31, 19.83], [-2.07, 10.31, 21.87], [-4.13, 10.3, 21.81], [-2.03, 8.25, 21.84], [-4.13, 8.26, 23.91], [-2.21, 10.23, 23.91], [-2.06, 10.38, 25.94], [-4.09, 10.58, 26.25], [-2.34, 8.37, 26.24], [-4.12, 12.37, 7.59], [-6.19, 6.18, 7.47], [-6.19, 6.18, 9.51], [0.0, 2.06, 9.53], [-6.18, 4.12, 9.53], [4.12, 8.24, 11.61], [-6.19, 6.19, 11.58], [-6.18, 6.18, 13.64], [0.0, 2.06, 13.64], [-6.18, 4.12, 13.64], [0.0, 0.0, 15.7], [-6.18, 6.18, 15.7], [-6.18, 6.18, 17.76], [0.0, 2.06, 17.76], [-6.18, 4.12, 17.76], [0.0, 0.0, 19.83], [-6.18, 6.18, 19.83], [-6.18, 6.18, 21.86], [-0.0, 2.05, 21.88], [-6.19, 4.12, 21.87], [-0.03, 0.01, 23.89], [-6.14, 6.16, 23.9], [-6.16, 6.19, 25.92], [0.06, 1.89, 26.18], [-6.16, 4.16, 25.79], [0.0, 4.12, 7.59], [2.06, 6.18, 7.47], [2.06, 6.18, 9.51], [0.0, 6.18, 9.53], [-6.18, 8.24, 9.53], [-0.0, 4.12, 11.61], [2.06, 6.19, 11.58], [2.06, 6.18, 13.64], [0.0, 6.18, 13.64], [2.06, 4.12, 13.64], [0.0, 4.12, 15.7], [2.06, 6.18, 15.7], [2.06, 6.18, 17.76], [0.0, 6.18, 17.76], [2.06, 4.12, 17.76], [0.0, 4.12, 19.83], [2.06, 6.18, 19.83], [2.07, 6.18, 21.9], [-0.0, 6.16, 21.95], [-6.19, 8.25, 21.88], [-0.01, 4.09, 23.94], [2.22, 6.26, 23.96], [2.01, 6.1, 26.05], [0.04, 6.23, 25.65], [-6.17, 8.2, 25.74], [0.0, 8.25, 7.59], [-2.06, 2.06, 7.47], [-2.06, 2.06, 9.51], [0.0, 10.31, 9.53], [2.06, 8.24, 9.53], [-0.0, 8.24, 11.61], [-2.06, 2.06, 11.58], [-2.06, 2.06, 13.64], [-4.12, 2.06, 13.64], [2.06, 8.25, 13.64], [0.0, 8.25, 15.7], [-2.06, 2.06, 15.7], [-2.06, 2.06, 17.76], [-4.12, 2.06, 17.76], [2.06, 8.25, 17.76], [0.0, 8.25, 19.83], [-2.06, 2.06, 19.83], [-2.06, 2.06, 21.91], [-4.13, 2.1, 21.92], [2.03, 8.25, 21.86], [0.03, 8.25, 23.93], [-2.0, 1.97, 24.0], [-2.23, 2.16, 26.11], [-0.09, 10.26, 25.72], [2.16, 8.21, 26.21], [-6.28, 6.46, 48.51], [-3.02, 2.68, 48.54], [-7.49, 4.05, 48.54], [-5.26, 3.35, 46.84], [-1.14, 1.29, 46.84], [1.94, 7.48, 45.18], [-0.09, 3.35, 45.18], [-6.29, 6.44, 43.56], [-2.17, 4.38, 43.56], [-3.2, 2.32, 41.92], [-7.32, 4.38, 41.92], [-5.26, 3.35, 40.29], [-1.14, 1.29, 40.29], [1.96, 7.47, 38.65], [-0.11, 3.35, 38.65], [-0.11, 8.51, 37.02], [-2.17, 4.38, 37.02], [-3.2, 2.32, 35.38], [-7.32, 4.38, 35.38], [-5.26, 3.35, 33.75], [-1.14, 1.29, 33.75], [1.84, 7.55, 32.12], [-0.18, 3.39, 32.12], [-0.12, 8.58, 30.22], [-4.22, 10.71, 30.66], [-2.26, 1.89, 28.96], [-6.35, 3.9, 29.16], [-0.2, 0.12, 27.45], [-0.1, 8.52, 48.51], [-5.08, 8.86, 48.54], [-1.31, 6.11, 48.54], [0.92, 5.42, 46.84], [-3.2, 7.48, 46.84], [-4.24, 5.42, 45.18], [-2.15, 9.53, 45.18], [-0.11, 8.51, 43.56], [-4.23, 10.57, 43.56], [-5.26, 8.51, 41.92], [-1.14, 6.44, 41.92], [0.93, 5.41, 40.29], [-3.2, 7.47, 40.29], [-4.23, 5.41, 38.65], [-2.17, 9.54, 38.65], [-6.29, 6.44, 37.02], [-4.23, 10.57, 37.02], [-5.26, 8.51, 35.38], [-1.14, 6.44, 35.38], [0.93, 5.41, 33.75], [-3.2, 7.47, 33.75], [-4.33, 5.48, 32.09], [-2.12, 9.48, 32.1], [-6.44, 6.5, 30.37], [-2.33, 4.29, 30.47], [2.32, 5.01, 28.92], [-1.49, 6.45, 28.88], [-3.72, 7.87, 27.87]], "largest_force_eV_per_A": 0.065}, "notes_on_the_results": {"warnings": ["InSb's bare levels, and so the dipole, are those of its partly filled plane, and may be far from a real surface's. So may the line-up, where the crystals hardly bond.", "r²SCAN inverts InSb's bands, at least with spin–orbit coupling, so its shifts are those of its p and s levels at Γ, which were told apart once beforehand. Its edges are less sure for that.", "In r²SCAN's narrower gaps the two crystals' bands overlap, so charge that passes between them may make the offsets too small.", "The joined cell has rearranged, moving an atom of In in InSb by 1.5 Å, and another search could end elsewhere.", "Alone, the slab of InSb has rearranged, moving an atom of In by 1.4 Å. Its bare levels are that slab's, and the work is measured against it."]}, "run_times": ["structure search with the learned potential PET-MAD and D3 (181 atoms): 564 s on 16 vCPUs (AMD EPYC).", "r²SCAN+rVV10 potentials and edges of a bulk crystal in our DFT code, 2 runs (2 to 5 atoms): 5 to 8 s each on 16 vCPUs (AMD EPYC).", "HSE06 band edges of a bulk crystal in our DFT code, 2 runs (2 to 5 atoms): 6 s each on 16 vCPUs (AMD EPYC).", "r²SCAN+rVV10 relaxation of a slab in our DFT code, 7 runs (56 to 181 atoms): 52 to 834 s each on 16 vCPUs (AMD EPYC, Intel Xeon).", "r²SCAN+rVV10 single point of a slab in our DFT code, 7 runs (56 to 181 atoms): 23 to 225 s each on 16 vCPUs (AMD EPYC, Intel Xeon)."]}